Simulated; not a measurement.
{"reaction": "Zn(CH3)2 + AlCl3 → Zn(CH3)Cl + Al(CH3)Cl2", "what": "Exchange of ligands in the gas: CH3 on Zn changes places with Cl on the Al of AlCl3.", "about": "One reaction of two uncharged molecules in the gas. The first is a precursor for atomic layer or chemical vapour deposition, a fragment of one or the product of its earlier exchanges, and the other a co-reactant, etchant, by-product or radical that it may meet. Such reactions run where doses overlap, and are only analogues of those on a surface. The reaction was listed by rule, so the same pair may react faster in another way, and its molecules may never have been made. Each is taken as a monomer, though some, such as BH3 and many of Al's, dimerise. Formulas show which atoms are joined, and no multiple bonds.", "method": {"program": "PySCF 2.15.1, in Gaussian basis sets with density fitting. Elements beyond Kr have scalar-relativistic core potentials, and lighter ones no relativity.", "search": "The learned potential OrbMol-v2 searched each molecule's shapes, conformers and spins. It sought the path from random guesses with the bonds half made, and by drawing the free molecules together, and followed each saddle down on both sides. Isomers of one complex are taken to interconvert freely.", "structures": "The lowest few forms of each molecule and the lowest path's saddles were relaxed in ωB97X-D3(BJ), in def2-TZVP with def2-SVP on C and H. So were that path's intermediates, and the reactants' complex and the deepest one where the potential binds them by over 34 kJ/mol, in one whole spin. That functional also gave the harmonic vibrations (by finite differences), the dipoles, the Mayer bond orders and the Hirshfeld charges, whose free atoms are spherical, spin-restricted Hartree–Fock ones.", "energies": "Single points on those structures in def2-TZVPD, with no counterpoise correction. ωB97M-V is the main method, and each molecule has the spin that is lowest in it. Open shells are unrestricted, and so is a singlet saddle, pair's complex or molecule with a partly filled d shell, where ωB97X-D3(BJ) finds that lower. Those states were tested for stability only in that functional, from which the others start. The d⁰ molecules of Cr, Ru and Os were tested too, unless a doubt says otherwise, but are taken as open shells only where all four functionals prefer that by 8 kJ/mol or more, since exact exchange favours it. Other singlet molecules are restricted and untested. r²SCAN has no exact exchange, and usually puts barriers too low. Spin–orbit coupling is left out, but for the levels of free O, OH and halogen atoms, which are from separate first-order PBE0 runs in our DFT code.", "CCSD(T)": "On restricted Hartree–Fock orbitals with a frozen core, in def2-TZVPP, plus MP2's change on going to def2-QZVPP. It isn't extrapolated to a complete basis. Transition metals' outer s and p shells, and the d shells of Ga to Br and In to I, are correlated in these valence bases with no counterpoise correction, which overbinds their saddles and complexes (by up to 26 kJ/mol, or 39%, in a few tests in MP2).", "thermal_terms": "Ideal gases at 1 bar, of rigid rotors with unscaled harmonic vibrations, each in one conformer. The entropy of modes under about 100 cm⁻¹ is damped by Grimme's formula. All the methods share these terms.", "rates": "Transition-state theory from the free reactants over each saddle, with Eckart's tunnelling. That is in series with their meeting, as hard spheres 5 Å across, and with the products' parting, by detailed balance with such a meeting (or for a single product, with its falling apart at kT/h). They're forward rates, in the limit of high pressure, with any complex in a steady state. An error of 10 kJ/mol changes one eightfold at 300 °C. The shared entropies' error can be tenfold too, and isn't in the spread."}, "known_errors": ["Against measurements on small molecules, ωB97M-V missed three of our five marks. Its reaction enthalpies are off by 7 kJ/mol on average (8%) in 27 cases with no transition metal, which passed, and by 20 (24%) in 14 with one, which missed. Its 16 rates of abstraction are off threefold on average, which passed. Its 12 other rates are off twentyfold, and their changes between like cases by 106%, which missed. The worst are its only two of transition metals: Ti(NMe2)4 with NH3 is ten million times too slow, for no known reason, and Fe(CO)4 with H2, which changes spin, 20,000 times too fast. Its 20 activation energies are off by 7 kJ/mol (42%), which missed. In that order CCSD(T), which lacks that Ti case, is off by 6%, 16%, elevenfold, eightfold and 21%. Four more cases have no calculated rate. Nearly all the rates are of silanes and germanes, and none is of Mo, W, Ru, Rh or Ir, nor of an exchange between centres, a silylation, an addition to an oxo or a transfer of O.", "In 47 random cases with a rate, most of them small, a separate search from other random starts gave one over ten times higher in 1 (2%), by 300,000 times, and over ten times lower in 2.", "DFT refines only the potential's lowest saddle for a stage, unless that fails. "], "molecules": {"Zn(CH3)2": {"spin": "singlet", "reacting_bonds": ["Zn–C 1.94 Å, order 1.01"], "charges_e": ["Zn +0.48"], "dipole_D": 0.0, "symmetry_number": 6}, "AlCl3": {"spin": "singlet", "reacting_bonds": ["Al–Cl 2.07 Å, order 1.27"], "charges_e": ["Al +0.54"], "dipole_D": 0.0, "symmetry_number": 6}, "Zn(CH3)Cl": {"spin": "singlet", "reacting_bonds": ["Zn–Cl 2.11 Å, order 1.02"], "charges_e": ["Zn +0.51"], "dipole_D": 2.49, "symmetry_number": 3}, "Al(CH3)Cl2": {"spin": "singlet", "reacting_bonds": ["Al–C 1.93 Å, order 1.13"], "charges_e": ["Al +0.56"], "dipole_D": 2.13, "symmetry_number": 2}}, "reaction_enthalpy_at_298_K_kJ_mol": {"ωB97M-V": -19.8, "PW6B95-D3(BJ)": -21.1, "PBE0-D3(BJ)": -21.3, "r²SCAN-D4": -17.6, "CCSD(T)": -14.0, "range": "7.3 kJ/mol, 39% of their mean size", "signs": "agree"}, "of_which_zero_point_kJ_mol": 1.2, "reaction_entropy_at_298_K_J_mol_K": 10.2, "ωB97M-V_reaction_free_energy_at_1_bar_kJ_mol": {"100 °C": -23.5, "200 °C": -24.5, "300 °C": -25.4, "400 °C": -26.3}, "paths": [{"whole_spin": "singlet", "tries": 64, "path": "The lowest found. A lower one may exist.", "stages": [{"no_barrier": "On the potential the free reactants can fall together into the products' complex with no barrier. ωB97X-D3(BJ) single points at 25 places on that approach, from +1 to -159 kJ/mol over those molecules in their lowest spins, show none over 4 kJ/mol, though one between two of them wouldn't show, and that functional and basis tend to bind more than ωB97M-V does."}], "lowest_complexes_found": [{"what": "the products' complex", "enthalpy_over_the_free_reactants_at_298_K_kJ_mol": {"ωB97M-V": -126.4, "PW6B95-D3(BJ)": -129.6, "PBE0-D3(BJ)": -131.4, "r²SCAN-D4": -127.6, "range": "5.0 kJ/mol, 4% of their mean size", "signs": "agree"}, "entropy_at_298_K_J_mol_K": -138.5, "parting": ["Zn–C 4.64 Å, order 0.00", "Al–Cl 2.26 Å, order 0.67"], "forming": ["Zn–Cl 2.33 Å, order 0.54", "Al–C 1.93 Å, order 1.14"], "other_bonds_between_the_two": ["Zn–Cl 2.33 Å, order 0.54"], "charge_on_the_first_reactants_atoms_e": 0.12}]}], "rates": {"no_saddle": "The methods enter only by the reaction's free energy, so their agreement says nothing of the rate's error.", "°C": [100, 200, 300, 400], "log10_rate_constant_cm3_per_molecule_and_s": {"hard spheres": [-9.5, -9.5, -9.4, -9.4]}, "ωB97M-V_log10_chance_per_collision": [0.0, 0.0, 0.0, 0.0], "ωB97M-V_limited_at_300_°C_by": "the reactants' meeting, so this is only a ceiling, and the need to line up can make the real rate far lower"}, "run_times": ["search over shapes, conformers and spins, with the learned potential OrbMol-v2, 4 runs (4 to 9 atoms): 13 to 21 s each on 4 vCPUs (AMD EPYC, Intel Xeon).", "ωB97X-D3(BJ) relaxations and vibrations, and single points in four functionals, in PySCF, 4 runs (4 to 9 atoms): 68 to 146 s each on 4 vCPUs (AMD EPYC, Intel Xeon).", "search for a reaction's path, with the learned potential OrbMol-v2 (13 atoms): 524 s on 16 vCPUs (AMD EPYC).", "ωB97X-D3(BJ) single points along a path, in PySCF (13 atoms): 308 s on 8 vCPUs (AMD EPYC).", "ωB97X-D3(BJ) relaxation of a complex, its vibrations, and single points in four functionals, in PySCF (13 atoms): 908 s on 8 vCPUs (AMD EPYC).", "CCSD(T) in a triple-zeta basis, and MP2 in that and a quadruple-zeta one, in PySCF, 3 runs (6 to 9 atoms): 114 to 268 s each on 8 vCPUs (AMD EPYC, Intel Xeon).", "CCSD(T) in a triple-zeta basis, and MP2 in that and a quadruple-zeta one, in PySCF (4 atoms): 81 s on 4 vCPUs (AMD EPYC)."]}